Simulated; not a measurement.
{"formula": "V6Mo3Mn", "space_group": "P2_1/m", "property": "Bader charges", "method": {"name": "r²SCAN, with Bader's analysis of the density", "program": "our DFT code", "known_error": "In our tests on over 100 crystals, our DFT code's and VASP's mean charges of an element differed by 0.01 e in the median, and by about 0.3 e at most, in perchlorates, where our DFT code's match a calculation with all the electrons."}, "notes": ["Sites are numbered by element in the order of the structure's list, and are given only where an element's atoms differ by 0.05 e or more.", "A Bader charge is not an oxidation state: in a salt it's usually smaller, and in an alloy it also counts how the atoms share the space.", "Our own script averages the atoms' charges, and gives any maximum of the density on a bond between two like atoms of a non-metal or metalloid to those atoms.", "Electrons between the atoms, as in an electride, count as an atom's unless the density has a maximum there.", "The remaining notes are on the crystal's structure and ground state.", "r²SCAN can give a metal moments that are too large, or that the real one lacks, and can choose the wrong order."], "structure": {"cell": {"a": 7.416, "b": 4.257, "c": 9.11, "beta": 106.01}, "sites": [["V", "2e", 0.0499, 0.25, 0.3978], ["V", "2e", 0.2545, 0.25, 0.9992], ["V", "2e", 0.352, 0.25, 0.2923], ["V", "2e", 0.4508, 0.25, 0.6005], ["V", "2e", 0.6462, 0.25, 0.1975], ["V", "2e", 0.8493, 0.25, 0.8036], ["Mo", "2e", 0.1543, 0.25, 0.7007], ["Mo", "2e", 0.7449, 0.25, 0.5037], ["Mo", "2e", 0.9497, 0.25, 0.1002], ["Mn", "2e", 0.5493, 0.25, 0.9037]], "relaxed_in": "r²SCAN", "starting_structure": "a guess, made by putting other elements into a known structure and scaling its cell"}, "values": {"mean_charges_e": {"V": 0.5, "Mo": -0.77, "Mn": -0.66}, "charges_of_unlike_sites_e": {"V1": 0.59, "V2": 0.55, "V3": 0.3, "V4": 0.47, "V5": 0.55, "V6": 0.51, "Mo1": -0.69, "Mo2": -0.89, "Mo3": -0.75}, "mean_basin_volumes_Å3": {"V": 11.5, "Mo": 18.1, "Mn": 15.1}}, "ground_state": {"method": "r²SCAN", "program": "our DFT code", "energy_above_hull_meV_per_atom": 35, "magnetic_order": "antiferromagnetic"}, "run_times": {"this_property": ["Our DFT code, r²SCAN single point with Bader charges (40 atoms, 168 k-points, spin-polarised): 13 min on 16 vCPUs (Intel Xeon)."]}}